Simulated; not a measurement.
{"reaction": "Si(CH3)3(OCH3) + SiH(NH2)3 → SiH(CH3)3 + Si(NH2)3(OCH3)", "site": "SiH(NH2)3 stands for a hydride on nitride. The surface is silicon nitride.", "what": "Exchange. It breaks Si–O and Si–H, and makes Si–H and Si–O.", "about": "In area-selective deposition, unwanted growth often starts at a few sites or flaws of the surface that should stay bare. This is one first reaction at such a site, of a precursor, a fragment of one, an inhibitor, a co-reactant or a by-product. The second reactant is a small molecule that stands for one site of a surface, and its other groups only cap the bonds that would go on into the solid. It's free in the gas, so it lacks the solid's stiffness, crowding and neighbouring sites, and a cap that bends round and binds can set a value or a trend. Each molecule is taken as a monomer, though some dimerise, as many of Al's do. The entropies and rates are those of two free molecules, so they don't give a chance of sticking to a surface. The reaction was listed by rule, so the same pair may react faster in another way, and its molecules may never have been made. A complex may be held by a cap, and needn't be the lowest. Formulas show which atoms were joined at the start, and no multiple bonds.", "method": {"program": "PySCF 2.15.1, in Gaussian basis sets with density fitting. Elements beyond Kr have scalar-relativistic core potentials, and lighter ones no relativity.", "search": "The learned potential OrbMol-v2 searched each molecule's shapes, conformers and spins. It sought the path from random guesses with the bonds half made, and by drawing the free molecules together, and followed each saddle down on both sides. Isomers of one complex are taken to interconvert freely.", "structures": "The lowest few forms of each molecule and the lowest path's saddles were relaxed in ωB97X-D3(BJ), in def2-TZVP with def2-SVP on C and H. So were that path's intermediates, and the reactants' complex and the deepest one where the potential binds them by over 34 kJ/mol, in one whole spin. That functional also gave the harmonic vibrations (by finite differences), the dipoles, the Mayer bond orders and the Hirshfeld charges, whose free atoms are spherical, spin-restricted Hartree–Fock ones.", "energies": "Single points on those structures in def2-TZVPD, with no counterpoise correction. ωB97M-V is the main method, and each molecule has the spin that is lowest in it. Open shells are unrestricted, and so is a singlet saddle, pair's complex or molecule with a partly filled d shell, where ωB97X-D3(BJ) finds that lower. Those states were tested for stability only in that functional, from which the others start. The d⁰ molecules of Cr, Ru and Os were tested too, unless a doubt says otherwise, but are taken as open shells only where all four functionals prefer that by 8 kJ/mol or more, since exact exchange favours it. Other singlet molecules are restricted and untested. r²SCAN has no exact exchange, and usually puts barriers too low. Spin–orbit coupling is left out, but for the levels of free O, OH and halogen atoms, which are from separate first-order PBE0 runs in our DFT code.", "CCSD(T)": "On restricted Hartree–Fock orbitals with a frozen core, in def2-TZVPP, plus MP2's change on going to def2-QZVPP. It isn't extrapolated to a complete basis. Transition metals' outer s and p shells, and the d shells of Ga to Br and In to I, are correlated in these valence bases with no counterpoise correction, which overbinds their saddles and complexes (by up to 26 kJ/mol, or 39%, in a few tests in MP2).", "thermal_terms": "Ideal gases at 1 bar, of rigid rotors with unscaled harmonic vibrations, each in one conformer. The entropy of modes under about 100 cm⁻¹ is damped by Grimme's formula. All the methods share these terms.", "rates": "Transition-state theory from the free reactants over each saddle, with Eckart's tunnelling. That is in series with their meeting, as hard spheres 5 Å across, and with the products' parting, by detailed balance with such a meeting (or for a single product, with its falling apart at kT/h). They're forward rates, in the limit of high pressure, with any complex in a steady state. An error of 10 kJ/mol changes one eightfold at 300 °C. The shared entropies' error can be tenfold too, and isn't in the spread."}, "known_errors": ["Against measurements on small molecules, ωB97M-V missed three of our five marks. Its reaction enthalpies are off by 7 kJ/mol on average (8%) in 27 cases with no transition metal, which passed, and by 20 (24%) in 14 with one, which missed. Its 16 rates of abstraction are off threefold on average, which passed. Its 12 other rates are off twentyfold, and their changes between like cases by 106%, which missed. The worst are its only two of transition metals: Ti(NMe2)4 with NH3 is ten million times too slow, for no known reason, and Fe(CO)4 with H2, which changes spin, 20,000 times too fast. Its 20 activation energies are off by 7 kJ/mol (42%), which missed. In that order CCSD(T), which lacks that Ti case, is off by 6%, 16%, elevenfold, eightfold and 21%. Four more cases have no calculated rate. Nearly all the rates are of silanes and germanes, and none is of Mo, W, Ru, Rh or Ir, nor of an exchange between centres, a silylation, an addition to an oxo or a transfer of O.", "In 47 random cases with a rate, most of them small, a separate search from other random starts gave one over ten times higher in 1 (2%), by 300,000 times, and over ten times lower in 2.", "DFT refines only the potential's lowest saddle for a stage, unless that fails. ", "No site's model was checked against a measurement on a surface. So a small difference between two sites may be chance."], "molecules": {"Si(CH3)3(OCH3)": {"spin": "singlet", "reacting_bonds": ["Si–O 1.66 Å, order 1.12"], "charges_e": ["Si +0.43"], "dipole_D": 1.14, "symmetry_number": 1}, "SiH(NH2)3": {"spin": "singlet", "reacting_bonds": ["Si–H 1.49 Å, order 0.95"], "charges_e": ["Si +0.42"], "dipole_D": 1.11, "symmetry_number": 1}, "SiH(CH3)3": {"spin": "singlet", "reacting_bonds": ["Si–H 1.49 Å, order 0.94"], "charges_e": ["Si +0.36"], "dipole_D": 0.64, "symmetry_number": 3}, "Si(NH2)3(OCH3)": {"spin": "singlet", "reacting_bonds": ["Si–O 1.65 Å, order 1.14"], "charges_e": ["Si +0.49"], "dipole_D": 1.19, "symmetry_number": 1}}, "reaction_enthalpy_at_298_K_kJ_mol": {"ωB97M-V": -13.8, "PW6B95-D3(BJ)": -14.1, "PBE0-D3(BJ)": -14.4, "r²SCAN-D4": -14.7, "CCSD(T)": -14.0, "range": "0.9 kJ/mol, 6% of their mean size", "signs": "agree"}, "of_which_zero_point_kJ_mol": 0.4, "reaction_entropy_at_298_K_J_mol_K": -4.7, "ωB97M-V_reaction_free_energy_at_1_bar_kJ_mol": {"100 °C": -12.1, "200 °C": -11.6, "300 °C": -11.1, "400 °C": -10.7}, "paths": [{"whole_spin": "singlet", "tries": 224, "path": "The lowest found. A lower one may exist.", "stages": [{"saddle_between": "the reactants' complex and the products' complex, by descents on the potential, whose saddle is like this one", "imaginary_mode_cm-1": "140i", "enthalpy_over_the_free_reactants_at_298_K_kJ_mol": {"ωB97M-V": 103.7, "PW6B95-D3(BJ)": 98.7, "PBE0-D3(BJ)": 97.9, "r²SCAN-D4": 100.1, "range": "5.8 kJ/mol, 6% of their mean size", "signs": "agree"}, "of_which_zero_point_kJ_mol": 9.7, "entropy_at_298_K_J_mol_K": -200.6, "parting": ["Si–O 1.96 Å, order 0.49", "Si–H 1.78 Å, order 0.29"], "forming": ["Si–H 1.61 Å, order 0.59", "Si–O 1.75 Å, order 0.75"], "charge_on_the_first_reactants_atoms_e": 0.02, "structure_Å": "C 0.00 0.00 0.00; H -0.95 -0.52 0.18; H 0.01 0.39 -1.02; H 0.83 -0.71 0.13; O 0.13 1.09 0.91; Si 0.23 3.04 0.70; C 0.89 2.79 -1.06; H 0.19 2.29 -1.74; H 1.85 2.23 -1.08; H 1.09 3.79 -1.49; C 1.40 4.42 1.26; H 1.52 5.21 0.49; H 2.41 4.01 1.46; H 1.04 4.89 2.19; C -1.53 3.63 0.52; H -1.62 4.31 -0.35; H -1.88 4.17 1.41; H -2.22 2.78 0.35; N -1.50 1.27 3.24; H -1.89 0.68 3.96; H -1.86 2.20 3.27; Si 0.08 0.92 2.65; H 0.11 2.66 2.26; N 0.08 -0.80 2.90; H 0.93 -1.34 2.77; H -0.74 -1.35 2.71; N 1.61 1.29 3.36; H 1.93 2.23 3.46; H 1.97 0.67 4.07"}]}], "rates": {"°C": [100, 200, 300, 400], "log10_rate_constant_cm3_per_molecule_and_s": {"ωB97M-V": [-31.5, -28.3, -26.2, -24.7], "PW6B95-D3(BJ)": [-30.8, -27.7, -25.7, -24.3], "PBE0-D3(BJ)": [-30.7, -27.7, -25.7, -24.3], "r²SCAN-D4": [-31.0, -27.9, -25.9, -24.4], "range": [0.8, 0.6, 0.5, 0.4]}, "ωB97M-V_log10_chance_per_collision": [-22.0, -18.9, -16.8, -15.4], "ωB97M-V_limited_at_300_°C_by": "a saddle", "ωB97M-V_tunnelling_factor_at_the_highest_saddle": [1.0, 1.0, 1.0, 1.0]}, "run_times": ["search over shapes, conformers and spins, with the learned potential OrbMol-v2, 4 runs (11 to 18 atoms): 17 to 51 s each on 4 vCPUs (AMD EPYC, Intel Xeon).", "ωB97X-D3(BJ) relaxations and vibrations, and single points in four functionals, in PySCF, 3 runs (11 to 18 atoms): 147 to 573 s each on 8 vCPUs (AMD EPYC).", "ωB97X-D3(BJ) relaxations and vibrations, and single points in four functionals, in PySCF (14 atoms): 213 s on 4 vCPUs (AMD EPYC).", "search for a reaction's path, with the learned potential OrbMol-v2, 2 runs (29 atoms): 1,497 to 1,690 s each on 16 vCPUs (AMD EPYC).", "ωB97X-D3(BJ) saddle search and vibrations, and single points in four functionals, in PySCF (29 atoms): 3,210 s on 16 vCPUs (AMD EPYC).", "CCSD(T) in a triple-zeta basis, and MP2 in that and a quadruple-zeta one, in PySCF, 2 runs (15 to 18 atoms): 1,122 to 2,697 s each on 16 vCPUs (AMD EPYC, Intel Xeon).", "CCSD(T) in a triple-zeta basis, and MP2 in that and a quadruple-zeta one, in PySCF, 2 runs (11 to 14 atoms): 273 to 525 s each on 8 vCPUs (AMD EPYC, Intel Xeon)."]}